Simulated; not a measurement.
{"formula": "Y4NiCu3", "space_group": "Pm", "property": "orbital make-up of the electronic states", "method": {"name": "r²SCAN, with Löwdin's projections of the states", "program": "our DFT code", "known_error": "In our tests on 61 crystals, our DFT code and VASP agreed within 0.05 eV on a centre and 1 point on a share nine times in ten, but another choice of orbitals often changes a share by 10 to 60% of itself, and typically moves a centre by 0.1 eV, or by 0.3 for an early metal's d and 0.7 for a metal's p."}, "notes": ["Our DFT code projects the states on free atoms' orbitals, made orthogonal by Löwdin's method, and our own script averages over energy, so counts and shares are approximate.", "A shell's centre is the mean energy of the middle 80% of its filled states, over all its element's atoms, and its marks are the means around their 10% and 90% points. Its count includes its share of the bonds, so a formally empty shell has one too.", "Energies are from the Fermi level, and states are counted down to −12 eV, or −17 for Y 4d. A shell may have gaps between its marks, so its centre is a mean and needn't be a level. Weight in a distant band can pull a mark far out, and the centre too.", "Densities of states are of both spins, and are converged to about 5%, except beside narrow peaks and in dips. Those at the Fermi level are averaged over about 0.1 eV, so beside a steep edge they take in its tail.", "The rest of the states lies in shells that aren't named, such as most elements' outer s, or in no orbital, as between the atoms. Most metals' empty p shells aren't projected on, so their neighbours' counts and shares take in part of that weight.", "The d shell of Y is wide enough to take in part of the neighbours' states, so its weight in the filled states and at the Fermi level can be too high."], "values": {"filled_shells": {"Y 4d": {"electrons_per_atom": 2.2, "centre_eV": -1.85, "lower_mark_eV": -4.0, "upper_mark_eV": -0.2}, "Ni 3d": {"electrons_per_atom": 8.9, "centre_eV": -1.79, "lower_mark_eV": -2.5, "upper_mark_eV": -1.2}, "Cu 3d": {"electrons_per_atom": 9.7, "centre_eV": -3.39, "lower_mark_eV": -3.8, "upper_mark_eV": -2.7}}, "states_at_the_fermi_level_per_eV_per_atom": 0.58, "mean_states_per_eV_per_atom_in_ranges_from_the_fermi_level": {"−1.5 to 0 eV": 0.62, "−0.3 to 0 eV": 0.71, "0 to 0.3 eV": 0.56, "0 to 1.5 eV": 0.96}, "shares_at_the_fermi_level_percent": {"Y 4d": 69, "Ni 3d": 6, "Cu 3d": 4, "the rest": 21}, "states_at_the_fermi_level_per_eV_per_atom_of_its_element": {"Y 4d": 0.81, "Ni 3d": 0.28, "Cu 3d": 0.059}}, "structure": {"cell": {"a": 5.348, "b": 4.411, "c": 7.155, "beta": 90.21}, "sites": [["Y", "1a", 0, 0, 0], ["Y", "1a", 0.2381, 0, 0.509], ["Y", "1b", 0.5024, 0.5, 0.1323], ["Y", "1b", 0.7275, 0.5, 0.6468], ["Ni", "1a", 0.4893, 0, 0.8545], ["Cu", "1a", 0.7485, 0, 0.3548], ["Cu", "1b", 0.2406, 0.5, 0.7885], ["Cu", "1b", 0.9896, 0.5, 0.2938]], "relaxed_in": "r²SCAN", "starting_structure": "a guess, made by putting other elements into another crystal's structure, and relaxing or resizing it with learned potentials"}, "ground_state": {"method": "r²SCAN", "program": "our DFT code", "energy_above_hull_meV_per_atom": 0, "magnetic_order": "none"}, "notes_on_the_results": {"notes": ["Within 1.5 eV of the Fermi level the density of states, per eV and atom and averaged over about 0.1 eV, is highest (1.34) at +1.05 eV. Within 1.5 eV of the Fermi level it is lowest (0.44) at −1.30 eV."]}, "run_times": {"this_property": ["Our DFT code, r²SCAN single point with density of states (8 atoms, 280 k-points, 1,620-point k-mesh for the density of states): 58 s on 16 vCPUs (AMD EPYC)."]}}